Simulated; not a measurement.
{"formula": "CeTcSi", "space_group": "Pnma", "property": "orbital make-up of the electronic states", "method": {"name": "r²SCAN, with Löwdin's projections of the states", "program": "our DFT code", "known_error": "In our tests on 61 crystals, our DFT code and VASP agreed within 0.05 eV on a centre and 1 point on a share nine times in ten, but another choice of orbitals often changes a share by 10 to 60% of itself, and typically moves a centre by 0.1 eV, or by 0.3 for an early metal's d and 0.7 for a metal's p."}, "notes": ["Our DFT code projects the states on free atoms' orbitals, made orthogonal by Löwdin's method, and our own script averages over energy, so counts and shares are approximate.", "A shell's centre is the mean energy of the middle 80% of its filled states, over all its element's atoms, and its marks are the means around their 10% and 90% points. Its count includes its share of the bonds, so a formally empty shell has one too.", "Energies are from the Fermi level, and states are counted down to −12 eV, or −17 for Ce 5d and Si 3p. A shell may have gaps between its marks, so its centre is a mean and needn't be a level. Weight in a distant band can pull a mark far out, and the centre too.", "Densities of states are of both spins, and are converged to about 5%, except beside narrow peaks and in dips. Those at the Fermi level are averaged over about 0.1 eV, so beside a steep edge they take in its tail.", "The rest of the states lies in shells that aren't named, such as most elements' outer s, or in no orbital, as between the atoms. Most metals' empty p shells aren't projected on, so their neighbours' counts and shares take in part of that weight.", "The d shell of Ce is wide enough to take in part of the neighbours' states, so its weight in the filled states and at the Fermi level can be too high.", "These states are calculated without spin–orbit coupling, which would split Ce 4f.", "The remaining notes are on the crystal's structure and ground state.", "r²SCAN leaves the 4f electron of trivalent Ce at the Fermi level, which can make an insulator a metal. A partly filled 4f shell has several states in r²SCAN, and a calculation can end in one that is up to 0.1 eV per atom above the lowest."], "values": {"filled_shells": {"Ce 5d": {"electrons_per_atom": 2.6, "centre_eV": -2.34, "lower_mark_eV": -6.4, "upper_mark_eV": -0.4}, "Ce 4f": {"electrons_per_atom": 1.0, "centre_eV": -0.86, "lower_mark_eV": -2.7, "upper_mark_eV": -0.1}, "Tc 4d": {"electrons_per_atom": 6.2, "centre_eV": -2.11, "lower_mark_eV": -4.4, "upper_mark_eV": -0.6}, "Si 3p": {"electrons_per_atom": 2.6, "centre_eV": -3.11, "lower_mark_eV": -4.3, "upper_mark_eV": -1.1}}, "states_at_the_fermi_level_per_eV_per_atom": 1.21, "mean_states_per_eV_per_atom_in_ranges_from_the_fermi_level": {"−1.5 to 0 eV": 1.07, "−0.3 to 0 eV": 1.1, "0 to 0.3 eV": 0.94, "0 to 1.5 eV": 3.22}, "shares_at_the_fermi_level_percent": {"Ce 4f": 42, "Tc 4d": 26, "Ce 5d": 18, "Si 3p": 9, "the rest": 6}, "states_at_the_fermi_level_per_eV_per_atom_of_its_element": {"Ce 5d": 0.64, "Ce 4f": 1.52, "Tc 4d": 0.93, "Si 3p": 0.31}}, "structure": {"cell": {"a": 7.362, "b": 4.498, "c": 6.645}, "sites": [["Ce", "4c", 0.0295, 0.25, 0.1701], ["Tc", "4c", 0.3566, 0.25, 0.9402], ["Si", "4c", 0.1878, 0.25, 0.6136]], "relaxed_in": "r²SCAN", "starting_structure": "a guess, made by putting other elements into another crystal's structure, and relaxing or resizing it with learned potentials"}, "ground_state": {"method": "r²SCAN", "program": "our DFT code", "energy_above_hull_meV_per_atom": 0, "magnetic_order": "none"}, "notes_on_the_results": {"notes": ["Within 1.5 eV of the Fermi level the density of states, per eV and atom and averaged over about 0.1 eV, is highest (6.16) at +0.70 eV. It stays above half of that from +0.48 to +1.18 eV. Within 1.5 eV of the Fermi level it is lowest (0.74) at the upper end of that range."]}, "run_times": {"this_property": ["Our DFT code, r²SCAN single point with density of states (12 atoms, 240 k-points, 1,350-point k-mesh for the density of states): 73 s on 16 vCPUs (Intel Xeon)."]}}